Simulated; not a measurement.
{"material": "P6₂22 TaGe₂(0001) on R-3m MgB₉N(0001)", "family": "metals on semiconductors and insulators", "design": {"substrate": "MgB9N", "film": "TaGe2", "fit": 1}, "method": "One abrupt interface between two stoichiometric slabs in vacuum, at 0 K, with the film strained to the substrate. Indices are on the axes of each space group's standard setting. Each crystal was relaxed beforehand in r²SCAN+rVV10 in VASP. The learned potential PET-MAD ranked its faces and endings, and with D3 chose the arrangement, and but for magnetic metals and some other magnets set the film's thinning and inner displacements and each slab's far face, which DFT holds as they are. r²SCAN+rVV10 in our DFT code (PAW, 480 eV, dipole correction) relaxed up to 6 Å on each side of the interface, and the same atoms of each slab alone, for up to three pairs of endings. The values are those of the pair with the highest work of separation less the cost of its two cuts, which is the potential's less what the bare slabs gain in DFT. Band edges are those of the unstrained bulk crystals in HSE06, plus any spin–orbit shift from r²SCAN in VASP, lined up by the atoms' potentials in each slab's middle, and followed to the interface along any field there.", "check_against_measurements": {"summary": "The barriers were compared with published measurements on 249 pairs, whatever face was measured and with a pair's two barriers related by its measured gap, and were 0.45 eV off for electrons and 0.53 for holes (root mean square), with the largest misses on wide gaps. Their differences between two substrates under one metal beat predicting none, though for electrons only narrowly without the gaps of over 5 eV, but those between two metals on one substrate didn't: they were 0.44 eV off against 0.38, though 70% of those measured at 0.2 eV or more had the right sign. The works were compared with those of 62 pairs, mostly from liquid drops on ceramics or glass and then raised by 28% (the median by which the solid metals' calculated surface energies exceed their liquids' measured surface tensions), and were 0.76 J/m² too high on average, most of all on nitrides, SiC and diamond, and their differences were worse than predicting none (1.04 against 0.54 J/m²). The dipole is unchecked. Where two metals' barriers were calculated to differ by 0.65 eV or more, the measured difference was typically a third of that, so a ranking of metals is the calculation's, and may not hold in real contacts. The 25 electron barriers that were calculated at 0.6 eV or less, with 1.5 eV or more for holes, were 0.5 eV too low on average. About a fifth of the library was added after this comparison: most of its magnets, ordered alloys and semimetals, every crystal of over 24 atoms, and those with Pr, Nd or a noble gas. Eleven electron barriers with those metals, seven of them Cr's, were then 0.77 eV off, or 0.43 without Cr on BN, which was 2.2 eV too low. Three more were stopped unfinished.", "properties": {"electron barrier": {"bar": "missed, with an error in a change of substrate of 0.63 eV, against a bar of 0.40 and 1.31 for predicting no change", "least_change_taken_as_resolved": "0.65 eV"}, "hole barrier": {"bar": "missed, with an error in a change of substrate of 0.80 eV, against a bar of 0.40 and 1.71 for predicting no change", "least_change_taken_as_resolved": "0.8 eV"}}, "failed": {"a barrier's change between two metals on one substrate": "an error of 0.44 eV, against a bar of 0.40 and 0.38 for predicting no change", "work of separation": "an error in a change of 1.04 J/m², against a bar of 0.45 and 0.54 for predicting no change"}}, "known_limit": "Against measurements of liquid metals on crystals with a gap, this method's works of separation did worse than predicting no change. They are those of ideal, clean faces, and can be many times the measured ones, above all on diamond, SiC and nitrides. Our DFT code often warns that a k-mesh, which is shifted off Γ, lacks the crystal's symmetry. For 107 bulk crystals with that warning, the HSE06 gaps were within 0.1 eV of VASP's. Its effect on the slabs is untested.", "warnings": ["Nothing tests how far the two crystals would react in time, or whether this interface could be grown. Other faces, endings or oxygen contents can give very different values."], "caution": "Some of these results are doubtful; see the notes after them.", "substrate": {"formula": "MgB9N", "space_group": "R-3m", "lattice_lengths_A": [5.476, 5.476, 19.963], "face": "(0001)", "cells_in_the_ending": 1, "outer_planes_before_relaxing": "MgB₃, B₃ at 1.4 Å, N at 2.1 Å, B₃ at 2.4 Å", "on_the_relaxed_bare_face": "each element's outermost atom lies at a depth of 0.0 Å for B, 0.1 Å for Mg and 2.2 Å for N", "hse06_gap_eV": 2.35, "r2scan_rvv10_gap_without_spin_orbit_coupling_eV": 1.86, "spin_orbit_coupling_included": false, "bare_ionisation_energy_eV": 5.35, "bare_electron_affinity_eV": 3.0}, "film": {"formula": "TaGe2", "space_group": "P6_222", "lattice_lengths_A": [4.948, 4.948, 6.731], "face": "(0001)", "cells_in_the_ending": 1, "outer_planes_before_relaxing": "TaGe₂, TaGe₂ at 2.2 Å", "on_the_relaxed_bare_face": "each element's outermost atom lies at a depth of 0.0 Å for Ge and 0.4 Å for Ta", "note": "The lattice lengths are the unstrained crystal's, and the bare levels the strained film's.", "bare_work_function_eV": 4.37}, "fit": "4 cells of TaGe₂(0001) on 3 of MgB₉N(0001), with [2-1-10] along [10-10], in 77.9 Å² and 270 atoms; the film is strained by −4.2% and −4.2% in the plane and +2.1% along its normal", "values": {"electron_barrier_eV": 1.14, "hole_barrier_eV": 1.21, "work_of_separation_J_per_m2": 2.82, "shortest_distance_across_A": 2.2, "interface_dipole_eV": 0.23}, "standard_errors": {}, "definitions": {"electron_barrier_eV": "The substrate's conduction edge less the Fermi level.", "hole_barrier_eV": "The Fermi level less the substrate's valence edge.", "work_of_separation_J_per_m2": "The energy to part the interface into two relaxed slabs, with the film still strained.", "shortest_distance_across_A": "The shortest distance between an atom of the substrate and one of the film.", "interface_dipole_eV": "How far joining raises the film's levels against the substrate's, from where a common vacuum level puts them."}, "search": ["the learned potential PET-MAD, with D3's dispersion, relaxed 32 placings, and has a work of separation of 3.01 J/m² for this one", "MgB₉N ends, before relaxing and in one cell of its face, in MgB₃, B₃ at 1.4 Å, N at 2.1 Å, B₃ at 2.4 Å", "TaGe₂ ends, before relaxing and in one cell of its face, in TaGe₂, TaGe₂ at 2.2 Å", "TaGe₂ is chiral, and the search may have laid it in either hand"], "other_endings": [], "bonding": "shortest distance across 2.20 Å (Ge–B, the film's atom first); contacts within 1.17 times their covalent radii and 0.7 Å of both atoms' shortest: Ge–B 15.4 per nm² at 2.20–2.38 Å, Ta–B 7.7 per nm² at 2.49–2.50 Å, Ge–Mg 7.7 per nm² at 2.64–2.77 Å, Ta–Mg 3.9 per nm² at 2.74–2.78 Å", "structure": {"cell_A": [[0.0, 9.484, 0.0], [-8.214, -4.742, 0.0], [0.0, 0.0, 46.08]], "symbols": "Mg B B B B B B N B B B B B B N B B B B B B Mg Mg B B B B B B N B B B B B B N B B B B B B Mg Mg B B B B B B N B B B B B B N B B B B B B Mg Mg B B B B B B N B B B B B B N B B B B B B Mg Mg B B B B B B N B B B B B B N B B B B B B Mg Mg B B B B B B N B B B B B B N B B B B B B Mg Mg B B B B B B N B B B B B B N B B B B B B Mg Mg B B B B B B N B B B B B B N B B B B B B Mg Mg B B B B B B N B B B B B B N B B B B B B Mg Ta Ge Ge Ta Ge Ge Ta Ge Ge Ta Ge Ge Ta Ge Ge Ta Ge Ge Ta Ge Ge Ta Ge Ge Ta Ge Ge Ta Ge Ge Ta Ge Ge Ta Ge Ge Ta Ge Ge Ta Ge Ge Ta Ge Ge Ta Ge Ge Ta Ge Ge Ta Ge Ge Ta Ge Ge Ta Ge Ge Ta Ge Ge Ta Ge Ge Ta Ge Ge Ta Ge Ge", "substrate_atoms": 198, "positions_from_the_learned_potential_A": [[-2.76, 4.75, 6.96], [-1.93, 2.05, 7.06], [-3.54, 2.05, 7.07], [-2.74, 0.66, 7.07], [-6.35, 2.66, 8.21], [-4.61, 2.66, 8.21], [-5.48, 4.17, 8.21], [-2.74, 4.74, 9.03], [-4.03, 4.0, 9.3], [-6.92, 4.0, 9.3], [-5.47, 1.49, 9.3], [-1.45, 2.32, 9.91], [-4.02, 2.32, 9.91], [-2.74, 0.1, 9.91], [-2.74, 1.58, 10.26], [-4.59, 3.67, 10.96], [-6.36, 3.67, 10.96], [-5.47, 2.14, 10.96], [-3.61, 4.24, 12.21], [-7.34, 4.24, 12.21], [-5.48, 1.01, 12.21], [-2.74, 1.58, 12.35], [-5.48, 3.16, 13.51], [-4.6, 0.5, 13.65], [-0.87, 0.5, 13.65], [-2.74, 3.74, 13.65], [-3.62, 1.07, 14.91], [-1.85, 1.07, 14.91], [-2.74, 2.6, 14.91], [-5.48, 3.16, 15.6], [-6.76, 2.42, 15.94], [-4.19, 2.42, 15.94], [-5.48, 4.64, 15.94], [-4.19, 0.74, 16.58], [-1.28, 0.74, 16.58], [-2.74, 3.26, 16.58], [-5.48, 0.0, 16.92], [-1.85, 2.09, 17.61], [-3.62, 2.09, 17.61], [-2.74, 0.56, 17.61], [-6.35, 2.66, 18.86], [-4.6, 2.66, 18.86], [-5.48, 4.17, 18.86], [-5.48, 0.0, 19.01], [-2.74, 1.58, 20.17], [-4.6, 3.66, 20.31], [-6.35, 3.66, 20.31], [-5.48, 2.16, 20.31], [-3.62, 4.23, 21.55], [-7.33, 4.24, 21.55], [-5.48, 1.01, 21.55], [-2.74, 1.58, 22.26], [-4.02, 0.84, 22.61], [-1.45, 0.84, 22.61], [-2.74, 3.06, 22.61], [-4.18, 3.91, 23.22], [-6.77, 3.91, 23.22], [-5.47, 1.67, 23.19], [-5.47, 3.17, 23.42], [-4.56, 0.51, 24.32], [-0.89, 0.52, 24.3], [-2.72, 3.71, 24.32], [-3.59, 1.13, 25.61], [-1.82, 1.04, 25.61], [-2.76, 2.6, 25.67], [-5.35, 2.83, 25.35], [-5.5, 0.01, 6.96], [-4.67, -2.69, 7.06], [-6.28, -2.69, 7.07], [-5.47, 5.4, 7.07], [-0.87, 2.66, 8.21], [-7.34, -2.08, 8.21], [-8.21, -0.57, 8.21], [-5.48, -0.0, 9.03], [-6.76, -0.74, 9.3], [-1.45, 4.0, 9.3], [-8.21, -3.25, 9.3], [-4.19, 7.06, 9.91], [-6.76, -2.42, 9.91], [-5.48, 4.84, 9.91], [-5.47, 6.32, 10.26], [-7.33, -1.07, 10.96], [-0.88, 3.67, 10.96], [-8.21, -2.6, 10.96], [-6.35, -0.5, 12.21], [-1.87, 4.24, 12.21], [-8.21, -3.74, 12.21], [-5.48, 6.32, 12.35], [-0.0, 3.16, 13.51], [-7.34, 5.25, 13.65], [-3.61, 5.25, 13.65], [-5.48, -1.01, 13.65], [-6.36, 5.81, 14.91], [-4.59, 5.81, 14.91], [-5.48, -2.14, 14.91], [-0.0, 3.16, 15.6], [-1.28, 2.42, 15.94], [-6.93, -2.32, 15.94], [-0.0, 4.64, 15.94], [-6.93, 5.48, 16.58], [-4.02, 5.48, 16.58], [-5.48, -1.48, 16.58], [-8.21, -4.74, 16.92], [-4.59, 6.83, 17.61], [-6.36, -2.65, 17.61], [-5.48, 5.3, 17.61], [-0.87, 2.66, 18.86], [-7.34, -2.08, 18.86], [-8.21, -0.57, 18.86], [-8.21, 4.74, 19.01], [-5.48, -3.16, 20.17], [-7.34, -1.08, 20.31], [-0.87, 3.66, 20.31], [-0.0, 2.16, 20.31], [-6.36, -0.51, 21.56], [-1.86, 4.24, 21.55], [-8.21, -3.73, 21.55], [-5.48, -3.16, 22.27], [-6.76, -3.9, 22.61], [-4.19, 5.58, 22.61], [-5.48, -1.68, 22.62], [-6.92, -0.83, 23.22], [-1.28, 3.91, 23.19], [-8.21, -3.07, 23.22], [-8.21, -1.58, 23.42], [-7.33, -4.23, 24.29], [-3.64, 5.24, 24.32], [-5.49, -1.03, 24.33], [-6.39, 5.79, 25.59], [-4.62, 5.84, 25.61], [-5.43, -2.19, 25.62], [-0.24, 3.43, 25.36], [-0.03, 0.01, 6.96], [-7.41, 2.05, 7.06], [-0.8, 6.79, 7.07], [-8.21, 0.66, 7.07], [-3.61, 7.4, 8.21], [-1.87, 7.4, 8.21], [-2.74, -0.57, 8.21], [-8.21, 4.74, 9.03], [-1.29, 8.74, 9.3], [-4.19, -0.74, 9.3], [-2.74, 6.23, 9.3], [-6.93, 2.32, 9.91], [-1.28, 7.06, 9.91], [-8.21, 0.1, 9.91], [-8.21, 1.58, 10.26], [-1.85, 8.41, 10.96], [-3.62, -1.07, 10.96], [-2.74, 6.89, 10.96], [-0.87, 8.98, 12.21], [-4.6, -0.5, 12.21], [-2.74, 5.75, 12.21], [-8.21, 1.58, 12.35], [-2.74, 7.9, 13.51], [-1.87, 5.25, 13.65], [-6.35, 0.5, 13.65], [-8.21, 3.74, 13.65], [-0.89, 5.81, 14.91], [-7.33, 1.07, 14.91], [-0.0, 7.35, 14.91], [-2.74, 7.9, 15.6], [-4.02, 7.16, 15.94], [-1.45, 7.16, 15.94], [-2.74, -0.1, 15.94], [-1.45, 5.48, 16.58], [-6.76, 0.74, 16.58], [-8.21, 3.26, 16.58], [-2.74, 4.74, 16.92], [-7.33, 2.09, 17.61], [-0.89, 6.83, 17.61], [-8.21, 0.56, 17.61], [-3.61, 7.4, 18.86], [-1.87, 7.4, 18.86], [-2.74, -0.57, 18.86], [-2.74, 4.74, 19.01], [-0.0, 6.32, 20.17], [-1.87, 8.41, 20.31], [-3.61, -1.08, 20.31], [-2.74, 6.9, 20.31], [-0.88, -0.51, 21.55], [-4.6, -0.51, 21.55], [-2.74, 5.75, 21.54], [-8.21, 1.58, 22.26], [-1.28, 5.59, 22.6], [-6.93, 0.84, 22.61], [-8.21, 3.06, 22.61], [-1.45, -0.83, 23.22], [-4.03, -0.83, 23.21], [-2.74, 6.42, 23.18], [-2.74, -1.58, 23.41], [-1.85, 5.28, 24.31], [-6.36, 0.53, 24.33], [-0.0, 8.46, 24.3], [-0.83, 5.82, 25.62], [-7.35, 1.06, 25.67], [-0.03, 7.4, 25.63], [-2.86, 7.57, 25.33], [-4.11, 4.72, 38.87], [-5.49, -2.42, 39.12], [-2.73, 2.39, 39.11], [-6.17, 5.9, 36.67], [-3.39, 5.93, 36.72], [-4.83, 3.51, 36.72], [-4.11, 7.09, 34.42], [-2.73, 4.75, 34.43], [-5.49, 4.69, 34.43], [-4.11, 4.72, 32.16], [-5.5, -2.39, 32.13], [-2.73, 2.31, 32.15], [-6.16, 5.91, 29.76], [-3.39, 5.87, 29.89], [-4.84, 3.56, 29.92], [-4.11, 7.09, 27.73], [-2.74, 4.72, 27.6], [-5.41, 4.71, 27.35], [-4.11, -0.02, 38.87], [-5.49, 2.32, 39.12], [-2.73, 7.13, 39.11], [-6.17, 1.16, 36.67], [-3.39, 1.18, 36.72], [-4.83, -1.24, 36.72], [-4.11, 2.35, 34.42], [-2.73, 0.0, 34.43], [-5.49, -0.05, 34.43], [-4.12, -0.03, 32.16], [-5.49, 2.38, 32.15], [-2.73, 7.08, 32.13], [-6.19, 1.19, 29.91], [-3.38, 1.13, 29.9], [-4.83, -1.18, 29.9], [-4.09, 2.34, 27.76], [-2.82, -0.04, 27.34], [-5.47, -0.02, 27.63], [-0.0, 7.1, 38.87], [-1.39, -0.05, 39.12], [-6.84, 0.02, 39.11], [-2.06, 8.27, 36.67], [-7.49, 3.56, 36.72], [-0.73, 5.88, 36.72], [-0.01, 9.46, 34.42], [-6.84, 2.38, 34.43], [-1.39, 7.06, 34.43], [-0.0, 7.1, 32.15], [-1.38, -0.0, 32.12], [-6.84, -0.05, 32.15], [-2.06, 8.28, 29.81], [-7.51, 3.56, 29.79], [-0.73, 5.92, 29.92], [-8.19, 4.74, 27.47], [-6.82, 2.3, 27.45], [-1.37, 7.04, 27.45], [-0.0, 2.35, 38.87], [-1.39, 4.69, 39.12], [-6.84, 4.76, 39.11], [-2.06, 3.53, 36.67], [-7.49, -1.19, 36.72], [-0.73, 1.14, 36.72], [-0.01, 4.72, 34.42], [-6.84, -2.37, 34.43], [-1.39, 2.32, 34.43], [-0.01, 2.33, 32.16], [-1.38, 4.74, 32.15], [-6.84, 4.7, 32.11], [-2.04, 3.5, 29.89], [-7.5, -1.24, 29.92], [-0.7, 1.14, 29.8], [-8.2, 0.01, 27.77], [-6.83, -2.32, 27.32], [-1.39, 2.38, 27.47]], "relaxed_positions_A": [[-2.76, 4.75, 6.96], [-1.93, 2.05, 7.06], [-3.54, 2.05, 7.07], [-2.74, 0.66, 7.07], [-6.35, 2.66, 8.21], [-4.61, 2.66, 8.21], [-5.48, 4.17, 8.21], [-2.74, 4.74, 9.03], [-4.03, 4.0, 9.3], [-6.92, 4.0, 9.3], [-5.47, 1.49, 9.3], [-1.45, 2.32, 9.91], [-4.02, 2.32, 9.91], [-2.74, 0.1, 9.91], [-2.74, 1.58, 10.26], [-4.59, 3.67, 10.96], [-6.36, 3.67, 10.96], [-5.47, 2.14, 10.96], [-3.61, 4.24, 12.21], [-7.34, 4.24, 12.21], [-5.48, 1.01, 12.21], [-2.74, 1.58, 12.35], [-5.48, 3.16, 13.51], [-4.6, 0.5, 13.65], [-0.87, 0.5, 13.65], [-2.74, 3.74, 13.65], [-3.62, 1.07, 14.91], [-1.85, 1.07, 14.91], [-2.74, 2.6, 14.91], [-5.48, 3.16, 15.6], [-6.76, 2.42, 15.94], [-4.19, 2.42, 15.94], [-5.48, 4.64, 15.94], [-4.19, 0.74, 16.58], [-1.28, 0.74, 16.58], [-2.74, 3.26, 16.58], [-5.48, 0.0, 16.92], [-1.85, 2.09, 17.61], [-3.62, 2.09, 17.61], [-2.74, 0.56, 17.61], [-6.35, 2.66, 18.86], [-4.6, 2.66, 18.86], [-5.48, 4.17, 18.86], [-5.48, 0.0, 19.01], [-2.74, 1.58, 20.17], [-4.6, 3.66, 20.31], [-6.35, 3.66, 20.31], [-5.48, 2.16, 20.31], [-3.62, 4.23, 21.56], [-7.33, 4.23, 21.55], [-5.47, 1.01, 21.55], [-2.74, 1.58, 22.26], [-4.02, 0.84, 22.6], [-1.45, 0.84, 22.59], [-2.74, 3.06, 22.6], [-4.18, 3.91, 23.23], [-6.77, 3.91, 23.22], [-5.47, 1.67, 23.19], [-5.48, 3.16, 23.44], [-4.56, 0.52, 24.31], [-0.89, 0.51, 24.28], [-2.72, 3.7, 24.32], [-3.63, 1.14, 25.66], [-1.86, 1.04, 25.55], [-2.73, 2.6, 25.69], [-5.36, 2.77, 25.35], [-5.5, 0.01, 6.96], [-4.67, -2.69, 7.06], [-6.28, -2.69, 7.07], [-5.47, 5.4, 7.07], [-0.87, 2.66, 8.21], [-7.34, -2.08, 8.21], [-8.21, -0.57, 8.21], [-5.48, -0.0, 9.03], [-6.76, -0.74, 9.3], [-1.45, 4.0, 9.3], [-8.21, -3.25, 9.3], [-4.19, 7.06, 9.91], [-6.76, -2.42, 9.91], [-5.48, 4.84, 9.91], [-5.47, 6.32, 10.26], [-7.33, -1.07, 10.96], [-0.88, 3.67, 10.96], [-8.21, -2.6, 10.96], [-6.35, -0.5, 12.21], [-1.87, 4.24, 12.21], [-8.21, -3.74, 12.21], [-5.48, 6.32, 12.35], [0.0, 3.16, 13.51], [-7.34, 5.25, 13.65], [-3.61, 5.25, 13.65], [-5.48, -1.01, 13.65], [-6.36, 5.81, 14.91], [-4.59, 5.81, 14.91], [-5.48, -2.14, 14.91], [0.0, 3.16, 15.6], [-1.28, 2.42, 15.94], [-6.93, -2.32, 15.94], [0.0, 4.64, 15.94], [-6.93, 5.48, 16.58], [-4.02, 5.48, 16.58], [-5.48, -1.48, 16.58], [-8.21, -4.74, 16.92], [-4.59, 6.83, 17.61], [-6.36, -2.65, 17.61], [-5.48, 5.3, 17.61], [-0.87, 2.66, 18.86], [-7.34, -2.08, 18.86], [-8.21, -0.57, 18.86], [-8.21, 4.74, 19.01], [-5.48, -3.16, 20.17], [-7.34, -1.08, 20.31], [-0.87, 3.66, 20.31], [0.0, 2.16, 20.31], [-6.36, -0.51, 21.57], [-1.86, 4.24, 21.55], [-8.21, -3.73, 21.55], [-5.47, -3.16, 22.27], [-6.76, -3.9, 22.59], [-4.19, 5.58, 22.61], [-5.48, -1.68, 22.61], [-6.92, -0.84, 23.23], [-1.29, 3.9, 23.2], [-8.21, -3.07, 23.22], [-8.21, -1.58, 23.44], [-7.33, -4.23, 24.27], [-3.64, 5.25, 24.33], [-5.48, -1.04, 24.33], [-6.38, 5.8, 25.55], [-4.62, 5.83, 25.67], [-5.46, -2.18, 25.66], [-0.27, 3.47, 25.35], [-0.03, 0.01, 6.96], [-7.41, 2.05, 7.06], [-0.8, 6.79, 7.07], [-8.21, 0.66, 7.07], [-3.61, 7.4, 8.21], [-1.87, 7.4, 8.21], [-2.74, -0.57, 8.21], [-8.21, 4.74, 9.03], [-1.29, 8.74, 9.3], [-4.19, -0.74, 9.3], [-2.74, 6.23, 9.3], [-6.93, 2.32, 9.91], [-1.28, 7.06, 9.91], [-8.21, 0.1, 9.91], [-8.21, 1.58, 10.26], [-1.85, 8.41, 10.96], [-3.62, -1.07, 10.96], [-2.74, 6.89, 10.96], [-0.87, 8.98, 12.21], [-4.6, -0.5, 12.21], [-2.74, 5.75, 12.21], [-8.21, 1.58, 12.35], [-2.74, 7.9, 13.51], [-1.87, 5.25, 13.65], [-6.35, 0.5, 13.65], [-8.21, 3.74, 13.65], [-0.89, 5.81, 14.91], [-7.33, 1.07, 14.91], [0.0, 7.35, 14.91], [-2.74, 7.9, 15.6], [-4.02, 7.16, 15.94], [-1.45, 7.16, 15.94], [-2.74, -0.1, 15.94], [-1.45, 5.48, 16.58], [-6.76, 0.74, 16.58], [-8.21, 3.26, 16.58], [-2.74, 4.74, 16.92], [-7.33, 2.09, 17.61], [-0.89, 6.83, 17.61], [-8.21, 0.56, 17.61], [-3.61, 7.4, 18.86], [-1.87, 7.4, 18.86], [-2.74, -0.57, 18.86], [-2.74, 4.74, 19.01], [0.0, 6.32, 20.17], [-1.87, 8.41, 20.31], [-3.61, -1.08, 20.31], [-2.74, 6.9, 20.31], [-0.88, -0.51, 21.55], [-4.6, -0.51, 21.56], [-2.74, 5.75, 21.56], [-8.21, 1.58, 22.25], [-1.28, 5.58, 22.59], [-6.93, 0.84, 22.6], [-8.21, 3.06, 22.59], [-1.45, -0.84, 23.21], [-4.02, -0.83, 23.22], [-2.73, 6.41, 23.2], [-2.73, -1.58, 23.42], [-1.83, 5.27, 24.31], [-6.37, 0.53, 24.32], [-0.0, 8.45, 24.28], [-0.82, 5.78, 25.67], [-7.32, 1.06, 25.7], [-0.01, 7.34, 25.56], [-2.97, 7.62, 25.33], [-4.1, 4.76, 38.94], [-5.48, -2.39, 39.19], [-2.72, 2.42, 39.18], [-6.15, 5.94, 36.74], [-3.37, 5.96, 36.78], [-4.82, 3.54, 36.79], [-4.1, 7.12, 34.49], [-2.72, 4.78, 34.49], [-5.48, 4.72, 34.5], [-4.09, 4.76, 32.23], [-5.48, -2.36, 32.15], [-2.73, 2.36, 32.2], [-6.13, 5.95, 29.75], [-3.35, 5.9, 29.91], [-4.83, 3.58, 29.94], [-4.13, 7.1, 27.76], [-2.74, 4.71, 27.57], [-5.46, 4.69, 27.34], [-4.1, 0.01, 38.94], [-5.48, 2.35, 39.19], [-2.72, 7.16, 39.18], [-6.15, 1.19, 36.74], [-3.37, 1.22, 36.78], [-4.82, -1.2, 36.79], [-4.1, 2.38, 34.49], [-2.72, 0.04, 34.49], [-5.48, -0.02, 34.5], [-4.11, 0.0, 32.22], [-5.47, 2.4, 32.2], [-2.73, 7.11, 32.18], [-6.15, 1.21, 29.93], [-3.37, 1.17, 29.94], [-4.83, -1.13, 29.9], [-4.07, 2.37, 27.78], [-2.8, -0.03, 27.38], [-5.5, 0.03, 27.55], [0.01, 7.13, 38.94], [-1.37, -0.02, 39.19], [-6.83, 0.05, 39.18], [-2.05, 8.31, 36.74], [-7.48, 3.59, 36.78], [-0.72, 5.91, 36.79], [0.01, 9.5, 34.49], [-6.83, 2.41, 34.49], [-1.38, 7.1, 34.5], [0.01, 7.14, 32.22], [-1.36, 0.03, 32.16], [-6.84, -0.02, 32.2], [-2.03, 8.31, 29.86], [-7.48, 3.57, 29.88], [-0.71, 5.95, 29.95], [-8.19, 4.75, 27.67], [-6.86, 2.34, 27.48], [-1.4, 7.07, 27.42], [0.01, 2.39, 38.94], [-1.37, 4.72, 39.19], [-6.83, 4.79, 39.18], [-2.05, 3.56, 36.74], [-7.48, -1.15, 36.78], [-0.72, 1.17, 36.79], [0.01, 4.75, 34.49], [-6.83, -2.33, 34.49], [-1.38, 2.35, 34.5], [0.0, 2.37, 32.23], [-1.36, 4.78, 32.2], [-6.83, 4.75, 32.14], [-2.03, 3.55, 29.94], [-7.49, -1.22, 29.94], [-0.71, 1.2, 29.87], [-8.2, 0.03, 27.78], [-6.88, -2.33, 27.34], [-1.4, 2.38, 27.47]], "largest_force_eV_per_A": 0.041}, "notes_on_the_results": {"warnings": ["The slab of MgB₉N carries a field, by which its levels are put 0.31 eV lower at the interface than in its middle. The values are less sure for that.", "Alone, the slab of MgB₉N has states deep in its gap, as a face that isn't fully reconstructed does. Its bare levels, the dipole and the work may therefore be far from a real surface's, and so may the line-up where the crystals hardly bond."]}, "run_times": ["structure search with the learned potential PET-MAD and D3 (270 atoms): 722 s on 16 vCPUs (AMD EPYC).", "r²SCAN+rVV10 potentials and edges of a bulk crystal in our DFT code (22 atoms): 4 s on 16 vCPUs (AMD EPYC).", "HSE06 band edges of a bulk crystal in our DFT code (22 atoms): 10 s on 16 vCPUs (Intel Xeon).", "r²SCAN+rVV10 relaxation of a slab in our DFT code, 4 runs (72 to 270 atoms): 116 to 850 s each on 16 vCPUs (AMD EPYC).", "r²SCAN+rVV10 single point of a slab in our DFT code (270 atoms): 278 s on 60 vCPUs (Intel Xeon).", "r²SCAN+rVV10 single point of a slab in our DFT code, 2 runs (72 to 198 atoms): 57 to 189 s each on 16 vCPUs (AMD EPYC)."]}